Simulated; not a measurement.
{"property": "ideal tensile strength", "host": "InAs", "host_structure": "zinc-blende", "load": "tension along [1 0 0]", "series": ["Ideal strengths of zinc-blende InAs", "The ideal strength of zinc-blende crystals in tension along [1 0 0]"], "definition": "The crystal is stretched along [1 0 0], which is z, with its atoms and the other five stresses relaxed. The x axis is along [0 1 0]. The ideal strength is the first peak of the true stress against the engineering strain, along a path that keeps the cell's periodicity and the symmetry that the load leaves. It is an upper bound for a crystal with no defects, and real ones usually fail far below it.", "method": "r²SCAN, PBEsol and RPBE each relaxed the crystal and followed its own path, in VASP 6.6.1 (a patched build), in a cell of 2 atoms with 4,096 k-points and Gaussian smearing of 0.1 eV. All values are from plane waves to 600 eV and the PAW datasets In_d_GW and As_d. Stresses were corrected for the basis's Pulay stress. An optimiser of ours relaxed whatever the load's symmetry leaves free, until what was left should change the stress by about 1% or 0.02 GPa, though a point, even the peak, can be some 6% high where the crystal is about to give way. The highest point was then nudged, within that symmetry, and relaxed again more tightly. A fall of under 2% or 0.03 GPa isn't counted as a peak. The peak is the highest calculated point, so its strain can be off by half a step, and its stress can be about 2% low. HSE06 is a single point at r²SCAN's peak, on 125 k-points. Its stress is the slope of its energy along that path, with r²SCAN's change to the finer mesh added, so it only estimates its own peak. The runs had no spin, and at the highest stress a start from parallel moments found no lower state. r²SCAN's path was tested near its highest stress, and further back if it was unstable there. The test took the phonons by finite displacements (Phonopy), at the 16 wavevectors of a supercell of 32 atoms with 54 k-points, and long waves in every direction from the elastic constants under that stress. It misses instabilities at other wavevectors, and any that has healed by that strain. Wavevectors are in the conventional cell's reciprocal vectors. Gaps are those on the k-mesh. There is no spin–orbit coupling, zero-point motion or temperature.", "known_errors": "On the cases calculated so far, the main method missed its check against published measurements, most of them taken from abstracts or at second hand: the limit in tension should be at least the strength of the best whiskers, nanowires and sheets, and was 2.4 times that at the median of 31 axes. But it was over 10% below in 5, mostly fcc metals along [1 1 0], whose measurements are themselves doubtful. Over all, the order was right in 84% of the pairs whose measurements differ by over 30%. In a sample of cases, a finer k-mesh with less smearing moved most peaks by under 1%, but several metals' by up to 7%. Where a curve pauses, the mesh can also decide whether that pause counts as the first peak, and so change the value severalfold. Single points in a second code, our DFT code, on the same structures gave most peak stresses within 2%, and all over 1 GPa within 6%. Where PBEsol's peak was estimated in the same way as HSE06's, as a test, it missed that functional's own by 1% at the median, but by over 10% in a few cases.", "doubts": ["Some of these results are doubtful; see the notes after them."], "peak_stress_GPa": {"r2SCAN": 15.5, "PBEsol": 13.3, "RPBE": 11.7, "HSE06": 17.0}, "agreement": "The methods span 5.3 GPa, or 37% of their mean size.", "strain_at_the_peak_percent": {"r2SCAN": 32.5, "PBEsol": 30.0, "RPBE": 32.5}, "how_the_path_ends": {"r2SCAN, PBEsol and RPBE": "The stress passes through a smooth peak."}, "earlier_instability": "In r²SCAN no tested phonon or long wave is clearly unstable at a strain of 30.0%, where the stress is 99% of its highest.", "peak_stress_over_modulus_under_this_load_r2SCAN": 0.307, "unstrained_crystal": {"space_group": "F-43m (216)", "conventional_cell_to_which_the_indices_refer": {"r2SCAN": {"a_ang": 6.11}, "PBEsol": {"a_ang": 6.086}, "RPBE": {"a_ang": 6.255}}, "modulus_under_this_load_from_the_elastic_constants_r2SCAN_GPa": 51, "the_same_from_a_parabola_through_the_path's_first_three_points_r2SCAN_GPa": 50, "structure_r2SCAN": {"cell_ang": [[3.055, 3.055, 0.0], [0.0, 3.055, 3.055], [3.055, 0.0, 3.055]], "atoms_ang": ["In 0.000 0.000 0.000", "As 1.528 1.528 1.528"]}}, "path_r2SCAN": {"columns": ["strain_percent", "stress_GPa", "energy_meV_per_atom", "volume_change_percent", "strain_along_x_percent", "strain_along_y_percent", "the_In–As_bond_that_stretches_most_ang", "gap_eV"], "rows": ["0.0 | 0.01 | 0.0 | 0.0 | 0.0 | 0.0 | 2.646 | 0.0", "1.0 | 0.52 | 0.4 | 0.3 | -0.4 | -0.4 | 2.648 | 0.0", "2.5 | 1.34 | 2.9 | 0.7 | -0.9 | -0.9 | 2.653 | 0.0", "5.0 | 2.8 | 11.8 | 1.6 | -1.6 | -1.6 | 2.662 | 0.0", "7.5 | 4.33 | 26.9 | 2.4 | -2.4 | -2.4 | 2.673 | 0.0", "10.0 | 5.93 | 48.5 | 3.4 | -3.1 | -3.1 | 2.685 | 0.0", "12.5 | 7.55 | 76.6 | 4.4 | -3.7 | -3.7 | 2.699 | 0.0", "15.0 | 9.14 | 110.8 | 5.5 | -4.2 | -4.2 | 2.714 | 0.0", "17.5 | 10.7 | 151.0 | 6.7 | -4.7 | -4.7 | 2.731 | 0.0", "20.0 | 12.1 | 196.7 | 8.0 | -5.1 | -5.1 | 2.75 | 0.0", "22.5 | 13.2 | 247.1 | 9.3 | -5.6 | -5.6 | 2.768 | 0.0", "25.0 | 14.2 | 301.5 | 10.4 | -6.0 | -6.0 | 2.787 | 0.0", "27.5 | 14.9 | 358.3 | 11.5 | -6.5 | -6.5 | 2.806 | 0.0", "30.0 | 15.3 | 416.6 | 12.2 | -7.1 | -7.1 | 2.823 | 0.0", "32.5 | 15.5 | 475.4 | 12.6 | -7.8 | -7.8 | 2.84 | 0.0", "35.0 | 15.4 | 533.4 | 12.9 | -8.6 | -8.6 | 2.856 | 0.0", "37.5 | 14.5 | 588.1 | 11.1 | -10.1 | -10.1 | 2.861 | 0.0"]}, "tests_of_stability_r2SCAN": {"columns": ["strain_percent", "lowest_phonon", "stiffness_of_the_softest_long_wave_GPa"], "rows": ["30.0 | 1.04 THz at q = (0, 0.5, -0.5) | 1.3"]}, "path_PBEsol_strain_percent_and_stress_GPa": "0.0 -0.01; 1.0 0.47; 2.5 1.24; 5.0 2.59; 7.5 4.04; 10.0 5.51; 12.5 7.0; 15.0 8.44; 17.5 9.76; 20.0 10.9; 22.5 11.9; 25.0 12.5; 27.5 13.0; 30.0 13.3; 32.5 13.0", "path_RPBE_strain_percent_and_stress_GPa": "0.0 0.0; 1.0 0.44; 2.5 1.14; 5.0 2.36; 7.5 3.64; 10.0 4.9; 12.5 6.16; 15.0 7.38; 17.5 8.49; 20.0 9.45; 22.5 10.3; 25.0 10.9; 27.5 11.3; 30.0 11.6; 32.5 11.7; 35.0 11.5; 37.5 11.0", "at_the_highest_stress_r2SCAN": {"space_group": "I-4m2 (119)", "stresses_xx_yy_zz_yz_xz_xy_GPa_tension_positive": [0.0, 0.0, 15.5, 0.0, 0.0, 0.0], "bonds_in_the_cell_with_their_lengths_unstrained_and_here_ang": ["4 In–As: 2.65 to 2.84"], "structure": {"cell_ang": [[2.817, 2.817, 0.0], [0.0, 2.817, 4.048], [2.817, 0.0, 4.048]], "atoms_ang": ["In 0.000 0.000 0.000", "As 1.408 1.408 2.024"]}}, "gaps_there_on_HSE06's_mesh_eV": {"HSE06": 0.0, "r2SCAN": 0.0}, "notes_on_the_results": {"doubts": ["HSE06's estimate is rough, since on its coarser k-mesh the same estimate of r²SCAN's own stress is 8% off."]}, "run_times": ["r²SCAN relaxation of the crystal, in VASP (2 atoms): 173 s on 16 vCPUs (AMD EPYC).", "r²SCAN relaxations along the path, in VASP (2 atoms): 1,351 s on 16 vCPUs (Intel Xeon).", "r²SCAN single point at the peak, and a trial of moments, in VASP (2 atoms): 260 s on 16 vCPUs (Intel Xeon).", "HSE06 single point at the peak, in VASP (2 atoms): 924 s on 32 vCPUs (AMD EPYC).", "r²SCAN single point at the peak, in VASP (2 atoms): 36 s on 16 vCPUs (Intel Xeon).", "r²SCAN phonons and stiffness of the unstrained crystal, in VASP (32 atoms): 4,674 s on 32 vCPUs (AMD EPYC).", "r²SCAN phonons and stiffness of the strained crystal, in VASP (32 atoms): 11,215 s on 32 vCPUs (AMD EPYC).", "PBEsol relaxation of the crystal, in VASP (2 atoms): 38 s on 16 vCPUs (AMD EPYC).", "PBEsol relaxations along the path, in VASP (2 atoms): 664 s on 16 vCPUs (AMD EPYC).", "RPBE relaxation of the crystal, in VASP (2 atoms): 62 s on 16 vCPUs (AMD EPYC).", "RPBE relaxations along the path, in VASP (2 atoms): 772 s on 16 vCPUs (AMD EPYC)."]}